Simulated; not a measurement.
{"material": "amorphous Si₃₆Al₂₇La₂₀Y₁₇ oxide", "family": "silicate, aluminate and oxynitride glasses", "design": {"Al": 27, "Mg": 0, "Sr": 0, "La": 20, "Y": 17, "Sc": 0, "Ta": 0, "Ti": 0, "nitrogen": 0}, "nominal_atomic_percent": {"Si": 13.43, "Al": 10.07, "La": 7.46, "Y": 6.34, "O": 62.69}, "method": "One small cell of this glass, which a learned potential quenched from the melt. r²SCAN in the DFT code relaxed the atoms without spin, in a cell whose volume the potential had set, and HSE06 was run on the result. A gap lies between a cell's highest filled and lowest empty levels at Γ, so tail and defect states count. The formation energy is from the elements' crystals and O₂ and N₂ molecules, with no correction. The quench is many orders of magnitude faster than any real melt's, and the glass has no hydrogen or pores, so a deposited film may be denser or lighter. This composition may crystallise or unmix when it is really melted.", "check_against_measurements": "None of these values has been checked against measurements.", "atoms_in_the_cell": {"Al": 8, "La": 6, "O": 52, "Si": 11, "Y": 6}, "shows_crystalline_order": false, "formation_energy_ev_per_atom": -3.3, "r2scan_gap_ev": 4.321, "hse06_gap_ev": 5.397, "relaxation": {"converged": true, "steps": 5, "energy_change_ev": -0.105, "largest_force_left_ev_per_angstrom": 0.052}, "structure_from_the_learned_potential": {"cubic_cell_side_angstrom": 10.483, "positions_angstrom": {"Al": [[3.72, 6.66, 9.577], [6.87, 4.633, 3.447], [5.658, 2.954, 0.953], [1.765, 7.222, 4.446], [8.695, 6.085, 7.546], [6.883, 0.447, 2.084], [10.246, 2.365, 3.743], [2.194, 4.352, 4.511]], "La": [[9.858, 1.138, 0.703], [1.219, 7.456, 7.834], [3.509, 10.1, 6.087], [7.439, 1.185, 5.58], [2.739, 1.797, 2.309], [1.535, 8.567, 1.095]], "O": [[1.03, 3.575, 3.49], [3.308, 5.834, 7.972], [1.54, 3.556, 0.662], [2.474, 7.953, 5.86], [6.217, 7.594, 7.337], [4.991, 1.504, 5.552], [9.304, 2.676, 2.292], [8.648, 4.989, 3.438], [8.129, 9.205, 5.628], [3.676, 7.961, 2.379], [5.095, 7.104, 0.358], [5.192, 9.009, 4.432], [0.582, 0.897, 3.169], [5.516, 10.166, 7.561], [3.658, 5.13, 0.133], [7.576, 5.225, 8.584], [7.665, 0.544, 0.517], [3.7, 3.398, 4.129], [10.227, 5.241, 7.69], [3.485, 10.406, 3.221], [2.068, 7.079, 10.034], [8.319, 6.142, 5.763], [6.057, 4.356, 1.905], [8.118, 2.665, 7.953], [0.299, 6.195, 4.781], [6.328, 9.063, 9.682], [5.768, 9.37, 1.831], [0.727, 9.363, 9.221], [1.878, 0.482, 0.292], [6.523, 3.001, 9.894], [2.682, 3.461, 8.671], [8.771, 7.544, 3.52], [9.651, 2.224, 5.393], [9.126, 7.794, 7.803], [1.086, 8.407, 3.4], [4.523, 3.883, 6.616], [0.056, 9.425, 6.284], [9.623, 9.241, 1.681], [7.56, 7.622, 1.132], [4.019, 8.227, 8.669], [9.106, 3.673, 10.196], [1.969, 4.11, 6.26], [7.929, 0.33, 3.472], [5.65, 1.638, 2.084], [6.391, 3.472, 4.703], [2.582, 0.412, 7.989], [10.071, 6.685, 1.346], [0.356, 1.538, 8.935], [5.988, 6.121, 3.784], [3.979, 2.676, 0.407], [2.722, 5.867, 3.828], [8.441, 10.465, 7.792]], "Si": [[3.159, 4.36, 7.375], [6.185, 8.243, 0.602], [4.884, 3.075, 5.23], [7.831, 3.75, 9.183], [9.085, 9.22, 6.992], [2.896, 3.736, 10.276], [5.495, 8.673, 8.254], [9.003, 7.758, 1.844], [9.232, 6.169, 4.406], [1.467, 0.335, 9.129], [4.485, 9.184, 3.003]], "Y": [[10.164, 4.492, 1.464], [6.599, 7.593, 5.258], [10.377, 3.093, 7.415], [4.37, 5.878, 2.269], [6.896, 0.82, 9.005], [9.941, 9.68, 4.06]]}}, "structure_relaxed_by_dft": {"cubic_cell_side_angstrom": 10.483, "positions_angstrom": {"Al": [[3.723, 6.659, 9.558], [6.883, 4.648, 3.442], [5.66, 2.954, 0.946], [1.765, 7.233, 4.442], [8.664, 6.08, 7.561], [6.857, 0.461, 2.091], [10.235, 2.381, 3.727], [2.195, 4.354, 4.496]], "La": [[9.847, 1.129, 0.709], [1.194, 7.449, 7.844], [3.497, 10.082, 6.112], [7.412, 1.176, 5.575], [2.745, 1.789, 2.283], [1.534, 8.587, 1.088]], "O": [[1.038, 3.565, 3.481], [3.312, 5.843, 7.946], [1.561, 3.568, 0.643], [2.48, 7.956, 5.866], [6.247, 7.565, 7.338], [4.995, 1.512, 5.534], [9.288, 2.707, 2.278], [8.661, 4.988, 3.442], [8.133, 9.239, 5.66], [3.68, 7.945, 2.421], [5.086, 7.119, 0.374], [5.226, 9.038, 4.439], [0.556, 0.908, 3.127], [5.561, 10.142, 7.546], [3.693, 5.127, 0.095], [7.541, 5.215, 8.591], [7.637, 0.546, 0.526], [3.711, 3.411, 4.105], [10.188, 5.217, 7.7], [3.462, 10.389, 3.237], [2.071, 7.073, 10.035], [8.302, 6.138, 5.765], [6.067, 4.343, 1.907], [8.103, 2.653, 7.942], [0.297, 6.202, 4.799], [6.354, 9.041, 9.675], [5.747, 9.384, 1.829], [0.723, 9.369, 9.265], [1.907, 0.485, 0.302], [6.522, 2.973, 9.883], [2.703, 3.458, 8.653], [8.769, 7.551, 3.558], [9.647, 2.203, 5.379], [9.135, 7.783, 7.799], [1.079, 8.43, 3.419], [4.531, 3.889, 6.592], [0.071, 9.418, 6.309], [9.614, 9.249, 1.724], [7.552, 7.63, 1.165], [4.044, 8.226, 8.657], [9.09, 3.653, 10.174], [1.973, 4.112, 6.25], [7.895, 0.343, 3.476], [5.611, 1.636, 2.075], [6.397, 3.471, 4.682], [2.556, 0.397, 7.978], [10.05, 6.685, 1.362], [0.365, 1.543, 8.966], [5.985, 6.132, 3.764], [3.977, 2.679, 0.401], [2.698, 5.867, 3.789], [8.483, 10.462, 7.838]], "Si": [[3.171, 4.365, 7.358], [6.18, 8.255, 0.612], [4.892, 3.082, 5.204], [7.811, 3.74, 9.167], [9.101, 9.219, 7.011], [2.915, 3.743, 10.252], [5.53, 8.655, 8.245], [8.999, 7.768, 1.882], [9.234, 6.157, 4.427], [1.468, 0.335, 9.152], [4.481, 9.181, 3.023]], "Y": [[10.165, 4.498, 1.418], [6.624, 7.614, 5.251], [10.368, 3.07, 7.42], [4.382, 5.874, 2.263], [6.914, 0.806, 9.004], [9.954, 9.691, 4.084]]}}, "run_times": ["a learned potential's quench at 7 K/ps in LAMMPS, 4 melts to a run, 4 runs (402 atoms): 3,699 to 3,747 s each on 4 vCPUs (AMD EPYC).", "a learned potential's quench of 6 small cells in LAMMPS (83 atoms): 242 s on 4 vCPUs (AMD EPYC).", "r²SCAN relaxation, 6 runs (78 to 83 atoms): 34 to 95 s each on 16 vCPUs (AMD EPYC, Intel Xeon).", "r²SCAN single point, 6 runs (78 to 83 atoms): 6 to 26 s each on 16 vCPUs (AMD EPYC, Intel Xeon).", "HSE06 single point, 6 runs (78 to 83 atoms): 15 to 66 s each on 16 vCPUs (AMD EPYC, Intel Xeon)."]}